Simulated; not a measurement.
{"formula": "RuIrTe4", "space_group": "P2/m", "property": "orbital make-up of the electronic states", "method": {"name": "r²SCAN, with Löwdin's projections of the states", "program": "our DFT code", "known_error": "In our tests on 61 crystals, our DFT code and VASP agreed within 0.05 eV on a centre and 1 point on a share nine times in ten, but another choice of orbitals often changes a share by 10 to 60% of itself, and typically moves a centre by 0.1 eV, or by 0.3 for an early metal's d and 0.7 for a metal's p."}, "notes": ["Our DFT code projects the states on free atoms' orbitals, made orthogonal by Löwdin's method, and our own script averages over energy, so counts and shares are approximate.", "A shell's centre is the mean energy of the middle 80% of its filled states, over all its element's atoms, and its marks are the means around their 10% and 90% points. Its count includes its share of the bonds, so a formally empty shell has one too.", "Energies are from the Fermi level, and states are counted down to −12 eV, or −17 for Te 5s and Te 5p. A shell may have gaps between its marks, so its centre is a mean and needn't be a level. Weight in a distant band can pull a mark far out, and the centre too.", "Densities of states are of both spins, and are converged to about 5%, except beside narrow peaks and in dips. Those at the Fermi level are averaged over about 0.1 eV, so beside a steep edge they take in its tail.", "The rest of the states lies in shells that aren't named, such as most elements' outer s, or in no orbital, as between the atoms. Most metals' empty p shells aren't projected on, so their neighbours' counts and shares take in part of that weight.", "These states are calculated without spin–orbit coupling, which would split Ir 5d and Te 5p."], "structure": {"cell": {"a": 5.428, "b": 4.076, "c": 6.445, "beta": 90.16}, "sites": [["Ru", "1a", 0, 0, 0], ["Ir", "1h", 0.5, 0.5, 0.5], ["Te", "2m", 0.2223, 0, 0.3651], ["Te", "2n", 0.274, 0.5, 0.8682]], "relaxed_in": "r²SCAN", "starting_structure": "a guess, made by putting other elements into another crystal's structure, and relaxing or resizing it with learned potentials"}, "values": {"filled_shells": {"Ru 4d": {"electrons_per_atom": 7.4, "centre_eV": -2.91, "lower_mark_eV": -5.5, "upper_mark_eV": -1.5}, "Ir 5d": {"electrons_per_atom": 8.0, "centre_eV": -3.73, "lower_mark_eV": -6.0, "upper_mark_eV": -2.1}, "Te 5s": {"electrons_per_atom": 1.8, "centre_eV": -12.75, "lower_mark_eV": -14.1, "upper_mark_eV": -8.5}, "Te 5p": {"electrons_per_atom": 4.0, "centre_eV": -4.67, "lower_mark_eV": -7.1, "upper_mark_eV": -2.1}}, "states_at_the_fermi_level_per_eV_per_atom": 0.63, "mean_states_per_eV_per_atom_in_ranges_from_the_fermi_level": {"−1.5 to 0 eV": 0.2, "−0.3 to 0 eV": 0.44, "0 to 0.3 eV": 0.9, "0 to 1.5 eV": 0.74}, "shares_at_the_fermi_level_percent": {"Te 5p": 45, "Ru 4d": 22, "Ir 5d": 19, "Te 5s": 10, "the rest": 4}, "states_at_the_fermi_level_per_eV_per_atom_of_its_element": {"Ru 4d": 0.82, "Ir 5d": 0.73, "Te 5s": 0.096, "Te 5p": 0.42}}, "ground_state": {"method": "r²SCAN", "program": "our DFT code", "energy_above_hull_meV_per_atom": 58, "magnetic_order": "none"}, "notes_on_the_results": {"notes": ["Within 1.5 eV of the Fermi level the density of states, per eV and atom and averaged over about 0.1 eV, is highest (0.98) at +0.25 eV. It stays above half of that from −0.13 to +1.48 eV. Unaveraged, it is under 0.002, as in a gap or a very light band, from about −0.98 to −0.68 eV."]}, "run_times": {"this_property": ["Our DFT code, r²SCAN single point with density of states (6 atoms, 378 k-points, 1,920-point k-mesh for the density of states): 23 s on 16 vCPUs (AMD EPYC)."]}}